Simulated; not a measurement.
{"formula": "La2RhPd", "space_group": "C2/m", "property": "orbital make-up of the electronic states", "method": {"name": "r²SCAN, with Löwdin's projections of the states", "program": "our DFT code", "known_error": "In our tests on 61 crystals, our DFT code and VASP agreed within 0.05 eV on a centre and 1 point on a share nine times in ten, but another choice of orbitals often changes a share by 10 to 60% of itself, and typically moves a centre by 0.1 eV, or by 0.3 for an early metal's d and 0.7 for a metal's p."}, "notes": ["Our DFT code projects the states on free atoms' orbitals, made orthogonal by Löwdin's method, and our own script averages over energy, so counts and shares are approximate.", "A shell's centre is the mean energy of the middle 80% of its filled states, over all its element's atoms, and its marks are the means around their 10% and 90% points. Its count includes its share of the bonds, so a formally empty shell has one too.", "Energies are from the Fermi level, and states are counted down to −12 eV, or −17 for La 5d. A shell may have gaps between its marks, so its centre is a mean and needn't be a level. Weight in a distant band can pull a mark far out, and the centre too.", "Densities of states are of both spins, and are converged to about 5%, except beside narrow peaks and in dips. Those at the Fermi level are averaged over about 0.1 eV, so beside a steep edge they take in its tail.", "The rest of the states lies in shells that aren't named, such as most elements' outer s, or in no orbital, as between the atoms. Most metals' empty p shells aren't projected on, so their neighbours' counts and shares take in part of that weight.", "The d shell of La is wide enough to take in part of the neighbours' states, so its weight in the filled states and at the Fermi level can be too high.", "The f shell of La is empty in the free atom, so its count is mixed in from other states, and its weight in the filled states and at the Fermi level depends much on the projection."], "values": {"filled_shells": {"La 5d": {"electrons_per_atom": 2.1, "centre_eV": -2.26, "lower_mark_eV": -3.8, "upper_mark_eV": -0.4}, "La 4f": {"electrons_per_atom": 0.2, "centre_eV": -2.1, "lower_mark_eV": -3.5, "upper_mark_eV": -0.5}, "Rh 4d": {"electrons_per_atom": 8.4, "centre_eV": -2.4, "lower_mark_eV": -3.4, "upper_mark_eV": -1.6}, "Pd 4d": {"electrons_per_atom": 9.3, "centre_eV": -3.31, "lower_mark_eV": -3.9, "upper_mark_eV": -2.3}}, "states_at_the_fermi_level_per_eV_per_atom": 0.61, "mean_states_per_eV_per_atom_in_ranges_from_the_fermi_level": {"−1.5 to 0 eV": 0.54, "−0.3 to 0 eV": 0.5, "0 to 0.3 eV": 0.74, "0 to 1.5 eV": 0.91}, "shares_at_the_fermi_level_percent": {"La 5d": 61, "Rh 4d": 7, "La 4f": 6, "Pd 4d": 3, "the rest": 23}, "states_at_the_fermi_level_per_eV_per_atom_of_its_element": {"La 5d": 0.75, "La 4f": 0.071, "Rh 4d": 0.16, "Pd 4d": 0.085}}, "structure": {"cell": {"a": 14.326, "b": 3.984, "c": 8.695, "beta": 127.18}, "sites": [["La", "4i", 0.1361, 0, 0.2484], ["La", "4i", 0.1349, 0, 0.7727], ["Rh", "4i", 0.4063, 0, 0.0282], ["Pd", "4i", 0.4135, 0, 0.5401]], "relaxed_in": "r²SCAN", "starting_structure": "a guess, made by putting other elements into another crystal's structure, and relaxing or resizing it with learned potentials"}, "ground_state": {"method": "r²SCAN", "program": "our DFT code", "energy_above_hull_meV_per_atom": 0, "magnetic_order": "none"}, "notes_on_the_results": {"notes": ["Within 1.5 eV of the Fermi level the density of states, per eV and atom and averaged over about 0.1 eV, is highest (1.49) at the upper end of that range. Within 1.5 eV of the Fermi level it is lowest (0.18) at −0.60 eV."]}, "run_times": {"this_property": ["Our DFT code, r²SCAN single point with density of states (8 atoms, 10×10×10 k-mesh, 18×18×18 k-mesh for the density of states): 2.4 min on 16 vCPUs (AMD EPYC)."]}}